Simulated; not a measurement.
{"formula": "GeAs2O7", "space_group": "P-1", "property": "phonon spectrum", "method": {"name": "harmonic phonons by finite displacements in r²SCAN", "program": "The DFT code for the forces and phonopy 4.13 for the interpolation, with our own scripts for the force constants and sums", "known_error": "In our tests of r²SCAN on insulators without moments, the highest optical frequency at Γ, without any longitudinal shift, was typically 1.3% from the measured one (91 crystals) and the entropy at 298 K 1.2% (62), with nine in ten within about 6 and 4%, but one soft polar mode was 30% too low."}, "notes": ["The force constants are from frozen waves at 8 distinct wavevectors, on a superlattice that is at least 9 Å across.", "The LO–TO splitting is from Born charges and ε∞ found by perturbation theory with r²SCAN.", "The sums over the modes are given whether or not the crystal survives to each temperature, and leave out anharmonicity and thermal expansion.", "An instability between the calculated wavevectors could be missed, as could a weak one to a uniform strain.", "The Debye temperature is that of a Debye spectrum with the same mean frequency, and can lie far from the usual one, which rests on the sound waves.", "The dispersion's lines are in the reciprocal axes of the conventional cell, and run from Γ up to the wave that doubles the primitive cell. A point with * is interpolated, which is least sure for the lowest branches, and can make a real mode imaginary. At ζ = 0 the longitudinal modes have their shift for that direction. On a superlattice under 10 Å across, a low mode with * can be off by half or more, as one was in our test of HfVGe. Here the interpolation may well make the lowest modes too soft.", "Wavevectors q are in the reciprocal axes of the conventional cell.", "The remaining notes are on the crystal's structure and ground state.", "The gap in r²SCAN is typically 20 to 30% too narrow, by our tests."], "caution": "Some of these results are doubtful; see the notes after them.", "structure": {"cell": {"a": 4.831, "b": 7.012, "c": 7.926, "alpha": 90.84, "beta": 92.68, "gamma": 104.26}, "sites": [["Ge", "1a", 0, 0, 0], ["Ge", "1h", 0.5, 0.5, 0.5], ["As", "2i", 0.0267, 0.6346, 0.2589], ["As", "2i", 0.3987, 0.7642, 0.8084], ["O", "2i", 0.1426, 0.8384, 0.1498], ["O", "2i", 0.1501, 0.3387, 0.5699], ["O", "2i", 0.1949, 0.5398, 0.8786], ["O", "2i", 0.2091, 0.9326, 0.822], ["O", "2i", 0.311, 0.2088, 0.0619], ["O", "2i", 0.3205, 0.5535, 0.2997], ["O", "2i", 0.4425, 0.7309, 0.6022]], "relaxed_in": "r²SCAN", "starting_structure": "a guess, made by putting other elements into another crystal's structure, and relaxing or resizing it with learned potentials"}, "values": {"has_imaginary_modes": false, "highest_frequency_cm-1": 999, "optical_frequencies_at_gamma_cm-1": [78, 94, 98, 117, 141, 164, 184, 189, 193, 208, 212, 231, 234, 236, 240, 256, 258, 262, 269, 285, 307, 313, 324, 330, 338, 342, 354, 374, 376, 393, 426, 438, 447, 450, 460, 476, 487, 489, 525, 531, 541, 590, 619, 773, 792, 821, 830, 839, 851, 870, 876, 894, 900, 911, 930, 949, 986], "frequencies_at_zone_boundary_cm-1": {"q = (0, 1/2, 1/2)": [37, 65, 76, 80, 92, 106, 127, 131, 140, 178, 184, 187, 191, 209, 227, 238, 239, 243, 252, 260, 271, 282, 287, 292, 315, 336, 339, 343, 347, 361, 376, 384, 396, 413, 438, 443, 448, 468, 475, 485, 492, 524, 543, 567, 588, 624, 786, 790, 830, 835, 852, 870, 880, 895, 896, 912, 918, 939, 958, 979], "q = (0, 0, 1/2)": [56, 65, 72, 76, 87, 98, 111, 120, 123, 174, 190, 197, 200, 214, 226, 235, 252, 257, 264, 266, 272, 276, 294, 299, 320, 323, 326, 339, 349, 361, 369, 378, 411, 413, 435, 451, 453, 459, 480, 482, 498, 534, 534, 547, 609, 618, 779, 783, 829, 831, 842, 857, 876, 890, 907, 907, 932, 933, 971, 981], "q = (0, 1/2, 0)": [63, 72, 76, 84, 99, 106, 118, 125, 146, 169, 181, 187, 206, 214, 222, 227, 234, 244, 246, 264, 277, 278, 282, 298, 326, 329, 342, 344, 356, 360, 379, 387, 408, 416, 423, 438, 446, 468, 482, 482, 491, 534, 548, 555, 588, 623, 779, 814, 830, 832, 845, 851, 874, 893, 906, 910, 923, 941, 961, 981], "q = (1/2, 1/2, 1/2)": [82, 94, 98, 111, 118, 135, 156, 162, 173, 177, 188, 189, 196, 206, 218, 225, 227, 234, 251, 259, 263, 271, 282, 294, 300, 312, 334, 335, 353, 359, 368, 382, 414, 414, 432, 434, 450, 472, 486, 503, 508, 528, 535, 535, 603, 605, 770, 781, 830, 837, 856, 856, 875, 884, 897, 915, 920, 923, 980, 999], "q = (1/2, 0, 1/2)": [85, 89, 100, 112, 115, 132, 140, 163, 174, 175, 192, 196, 197, 204, 210, 227, 234, 246, 252, 262, 271, 273, 280, 287, 290, 315, 320, 327, 356, 370, 372, 396, 404, 410, 435, 442, 456, 478, 492, 502, 504, 520, 532, 541, 600, 604, 773, 787, 815, 840, 848, 873, 880, 888, 889, 911, 916, 936, 980, 997], "q = (1/2, 0, 0)": [86, 93, 105, 111, 131, 132, 147, 150, 161, 173, 185, 189, 196, 213, 223, 232, 242, 245, 250, 260, 262, 269, 278, 287, 298, 299, 331, 342, 352, 360, 382, 403, 407, 417, 422, 433, 449, 480, 498, 501, 507, 528, 529, 533, 592, 610, 776, 780, 832, 842, 853, 856, 876, 883, 892, 914, 919, 932, 982, 997], "q = (1/2, 1/2, 0)": [89, 112, 116, 117, 125, 128, 139, 140, 145, 162, 187, 196, 199, 208, 222, 227, 241, 248, 253, 258, 272, 277, 285, 294, 302, 303, 319, 330, 355, 355, 367, 398, 399, 416, 438, 442, 457, 476, 482, 500, 502, 520, 529, 547, 591, 615, 764, 791, 815, 836, 851, 870, 880, 889, 891, 902, 916, 938, 980, 999]}, "dispersion_cm-1": {"(ζ, 0, 0)": {"ζ = 0": [0, 0, 0, 78, 94, 98, 118, 141, 164, 184, 189, 193, 210, 212, 231, 234, 237, 240, 256, 261, 262, 278, 293, 308, 313, 324, 336, 341, 354, 371, 375, 392, 393, 426, 444, 447, 450, 460, 476, 489, 513, 525, 534, 543, 590, 619, 773, 808, 821, 830, 839, 857, 874, 881, 900, 906, 927, 949, 980, 986], "ζ = 1/4*": [45, 55, 97, 99, 110, 122, 135, 142, 150, 176, 183, 193, 205, 217, 229, 235, 239, 244, 254, 255, 271, 275, 283, 290, 297, 321, 334, 349, 352, 358, 378, 396, 402, 422, 432, 439, 449, 463, 491, 506, 512, 527, 529, 536, 589, 615, 776, 790, 827, 837, 852, 864, 868, 876, 900, 911, 920, 940, 981, 994], "ζ = 1/2": [86, 93, 105, 111, 131, 132, 147, 150, 161, 173, 185, 189, 196, 213, 223, 232, 242, 245, 250, 260, 262, 269, 278, 287, 298, 299, 331, 342, 352, 360, 382, 403, 407, 417, 422, 433, 449, 480, 498, 501, 507, 528, 529, 533, 592, 610, 776, 780, 832, 842, 853, 856, 876, 883, 892, 914, 919, 932, 982, 997]}, "(0, ζ, 0)": {"ζ = 0": [0, 0, 0, 78, 94, 98, 117, 141, 164, 184, 189, 196, 209, 212, 233, 234, 236, 241, 256, 262, 262, 273, 300, 308, 313, 324, 338, 340, 354, 360, 375, 376, 393, 426, 444, 447, 451, 460, 477, 489, 492, 525, 532, 562, 600, 619, 773, 819, 821, 830, 839, 857, 874, 893, 900, 910, 926, 949, 953, 986], "ζ = 1/4*": [35, 48, 63, 77, 93, 102, 117, 143, 153, 176, 182, 192, 204, 217, 226, 230, 235, 246, 248, 261, 266, 277, 295, 306, 318, 324, 336, 348, 353, 361, 375, 384, 397, 424, 434, 441, 449, 462, 480, 487, 491, 533, 535, 560, 594, 621, 776, 816, 826, 830, 841, 855, 874, 893, 903, 910, 924, 944, 957, 983], "ζ = 1/2": [63, 72, 76, 84, 99, 106, 118, 125, 146, 169, 181, 187, 206, 214, 222, 227, 234, 244, 246, 264, 277, 278, 282, 298, 326, 329, 342, 344, 356, 360, 379, 387, 408, 416, 423, 438, 446, 468, 482, 482, 491, 534, 548, 555, 588, 623, 779, 814, 830, 832, 845, 851, 874, 893, 906, 910, 923, 941, 961, 981]}, "(0, 0, ζ)": {"ζ = 0": [0, 0, 0, 78, 94, 98, 117, 141, 164, 185, 189, 193, 209, 212, 232, 234, 237, 256, 257, 262, 263, 272, 290, 308, 313, 324, 330, 338, 354, 358, 375, 375, 393, 426, 441, 447, 460, 465, 477, 487, 489, 525, 539, 549, 608, 619, 773, 796, 821, 830, 839, 861, 875, 894, 900, 906, 929, 949, 959, 986], "ζ = 1/4*": [33, 40, 51, 78, 94, 101, 104, 131, 155, 181, 187, 190, 203, 219, 225, 237, 246, 257, 258, 264, 268, 274, 292, 302, 319, 324, 330, 336, 351, 362, 370, 378, 397, 429, 433, 449, 454, 465, 477, 483, 495, 528, 538, 548, 609, 619, 775, 790, 826, 830, 840, 859, 876, 892, 903, 907, 929, 941, 966, 984], "ζ = 1/2": [56, 65, 72, 76, 87, 98, 111, 120, 123, 174, 190, 197, 200, 214, 226, 235, 252, 257, 264, 266, 272, 276, 294, 299, 320, 323, 326, 339, 349, 361, 369, 378, 411, 413, 435, 451, 453, 459, 480, 482, 498, 534, 534, 547, 609, 618, 779, 783, 829, 831, 842, 857, 876, 890, 907, 907, 932, 933, 971, 981]}}, "density_of_states": {"bin_width_cm-1": 50, "percent_of_modes": [1, 5, 8, 7, 9, 10, 7, 6, 7, 6, 6, 2, 2, 0, 0, 3, 4, 7, 6, 3]}, "mean_frequency_cm-1": 442, "mean_frequency_by_element_cm-1": {"Ge": 277, "As": 335, "O": 496}, "debye_temperature_of_the_mean_frequency_K": 848, "widest_gap_cm-1": 140, "branch_groups": [{"branches": 44, "range_cm-1": [0, 567], "kinetic_energy_percent": {"O": 64, "As": 23, "Ge": 13}}, {"branches": 2, "range_cm-1": [586, 624], "kinetic_energy_percent": {"O": 74, "As": 24}}, {"branches": 14, "range_cm-1": [764, 999], "kinetic_energy_percent": {"O": 88, "As": 12}}], "zero_point_energy_meV_per_atom": 82.2, "vibrational_free_energy_meV_per_atom": {"50 K": 82, "100 K": 81, "200 K": 73, "298 K": 59, "600 K": -16, "1000 K": -170}, "vibrational_entropy_J_per_K_mol_atoms": {"50 K": 1.0, "100 K": 3.9, "200 K": 10.6, "298 K": 16.7, "600 K": 30.6, "1000 K": 42.4}, "isochoric_heat_capacity_J_per_K_mol_atoms": {"50 K": 2.2, "100 K": 6.5, "200 K": 13.2, "298 K": 17.2, "600 K": 22.2, "1000 K": 23.8}, "isochoric_specific_heat_at_298_K_J_per_g_K": 0.513, "mean_on_site_force_constant_N_per_m": {"Ge": 422, "As": 778, "O": 305}, "rms_displacement_along_one_axis_at_298_K_Å": null, "rms_displacement_along_one_axis_at_0_K_Å": null, "rms_displacement_by_axis_at_298_K_Å": null}, "ground_state": {"method": "r²SCAN", "program": "dft", "energy_above_hull_meV_per_atom": 0, "magnetic_order": "none"}, "notes_on_the_results": {"notes": ["No mode is imaginary at the wavevectors that were calculated. Between them the interpolation dips to 6i cm⁻¹ in a few modes, which is probably its own error.", "The optical frequencies at Γ are without the shift of the longitudinal modes, which takes none above the highest.", "The zone's boundary is listed only where a wave doubles the cell. The softest mode there has 39% of its kinetic energy on O, 30% on As and 30% on Ge.", "The displacements are unsettled and may be far off, and the sums at 50 to 200 K are less sure than the rest, since they rest on the longest waves, which the interpolation makes too soft."]}, "run_times": {"this_property": ["r²SCAN single point, 286 runs: from 7 s (20 atoms, 96 k-points) to 38 s (40 atoms, 48 k-points) on 16 vCPUs (AMD EPYC), summing to 1.9 h.", "r²SCAN DFPT permittivity and Born charges with their ground state (20 atoms, 40 k-points, further k-points of its own for the field's response): 23 s on 16 vCPUs (AMD EPYC).", "phonopy, phonon spectrum and thermal properties from given force constants (20 atoms): 8 s on 4 vCPUs (AMD EPYC).", "phonopy, phonon density of states from given force constants (20 atoms): 4 s on 4 vCPUs (AMD EPYC).", "phonopy, phonon dispersion from given force constants (20 atoms): 1 s on 4 vCPUs (AMD EPYC).", "Together these used 30 vCPU-hours."]}}